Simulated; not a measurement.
{"formula": "Fe15Ni", "space_group": "Pm-3m", "property": "plasma frequency and Fermi velocity", "method": {"name": "r²SCAN", "program": "The DFT code and BoltzTraP2 26.3.1", "known_error": "In our tests on 28 metals, its plasma frequencies missed the measured ones by 13% in the median and were mostly too high, most of all in the magnets Fe and FeSn, at 1.7 and 2.6 times the measured."}, "notes": ["BoltzTraP2 interpolated the bands from 728 irreducible k-points. The sums over the Fermi surface are at 300 K, without spin–orbit coupling. The plasma frequency is Drude's, unscreened. All electrons are taken to have one mean free path λ, which isn't calculated. Correlations that make electrons heavier are left out.", "These are the figures of the magnetic order that is given, and can change much with that order.", "The remaining notes are on the crystal's structure and ground state.", "r²SCAN can give a metal moments that are too large, or that the real one lacks, and can choose the wrong order."], "structure": {"cell": {"a": 5.709}, "sites": [["Fe", "1a", 0, 0, 0], ["Fe", "3c", 0, 0.5, 0.5], ["Fe", "3d", 0.5, 0, 0], ["Fe", "8g", 0.2505, 0.2505, 0.2505], ["Ni", "1b", 0.5, 0.5, 0.5]], "relaxed_in": "r²SCAN", "starting_structure": "a guess, made by putting other elements into another crystal's structure, and relaxing or resizing it with learned potentials"}, "values": {"plasma_frequency_eV": 5.96, "rms_fermi_velocity_1e5_m_per_s": 5.13, "resistivity_times_mean_free_path_1e-16_ohm_m2": 9.29, "spin_polarisation_of_current_percent": 53}, "ground_state": {"method": "r²SCAN", "program": "dft", "energy_above_hull_meV_per_atom": 0, "magnetic_order": "ferromagnetic"}, "notes_on_the_results": {"notes": ["The mean plasma frequency is 5.21 eV for the majority spin and 2.90 eV for the minority spin, which add in squares. In these sums the two spins have 0.13 and 0.48 states per eV and atom, with root-mean-square velocities of 9.81 and 2.81 × 10⁵ m/s. With one relaxation time, the current's spin polarisation is 53%, in favour of the majority spin."]}, "run_times": {"this_property": ["r²SCAN single point with band energies, 17 runs (16 atoms, 1,372 k-points, spin-polarised): from 24 s (bands at 28 k-points) to 46 s (bands at 160 k-points) on 16 vCPUs (AMD EPYC), summing to 11 min.", "BoltzTraP2, band interpolation and Boltzmann transport, 5 runs (16 atoms): from 24 s (31 bands, 28 irreducible k-points) to 49 s (32 bands, 728 irreducible k-points) on 4 vCPUs (Intel Xeon), summing to 3.1 min.", "Together these used 3.0 vCPU-hours."]}}